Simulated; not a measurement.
{"formula": "Pd6PtAg", "space_group": "Fm-3m", "property": "plasma frequency and Fermi velocity", "method": {"name": "r²SCAN", "program": "The DFT code and BoltzTraP2 26.3.1", "known_error": "In our tests on 28 metals, its plasma frequencies missed the measured ones by 13% in the median and were mostly too high, most of all in the magnets Fe and FeSn, at 1.7 and 2.6 times the measured."}, "notes": ["BoltzTraP2 interpolated the bands from 969 irreducible k-points. The sums over the Fermi surface are at 300 K, without spin–orbit coupling. The plasma frequency is Drude's, unscreened. All electrons are taken to have one mean free path λ, which isn't calculated. Correlations that make electrons heavier are left out.", "These are the figures of the magnetic order that is given, and can change much with that order."], "caution": "The crystal's structure or ground state is in some doubt; see the notes after the results.", "structure": {"cell": {"a": 7.869}, "sites": [["Pd", "24d", 0, 0.25, 0.25], ["Pt", "4a", 0, 0, 0], ["Ag", "4b", 0.5, 0.5, 0.5]], "relaxed_in": "r²SCAN", "starting_structure": "a guess, made by putting other elements into another crystal's structure, and relaxing or resizing it with learned potentials"}, "values": {"plasma_frequency_eV": 5.73, "rms_fermi_velocity_1e5_m_per_s": 3.64, "resistivity_times_mean_free_path_1e-16_ohm_m2": 6.61, "spin_polarisation_of_current_percent": -8}, "ground_state": {"method": "r²SCAN", "program": "dft", "energy_above_hull_meV_per_atom": 0, "magnetic_order": "ferromagnetic", "kind_of_order_is_decided_in_this_method": false}, "notes_on_the_results": {"notes": ["The mean plasma frequency is 3.89 eV for the majority spin and 4.21 eV for the minority spin, which add in squares. In these sums the two spins have 0.58 and 0.86 states per eV and atom, with root-mean-square velocities of 3.88 and 3.46 × 10⁵ m/s. With one relaxation time, the current's spin polarisation is 8%, in favour of the minority spin.", "The remaining notes are on the crystal's structure and ground state.", "The magnetic order is undecided, since the lowest states are too close to rank with confidence. DFT often gives a metal weak moments that the real one lacks, so this one's may not be real."]}, "run_times": {"this_property": ["r²SCAN single point with band energies, 2 runs (8 atoms, 9×9×9 k-mesh, spin-polarised): 20 s (bands at 35 k-points) and 27 s (bands at 72 k-points) on 4 vCPUs (AMD EPYC).", "r²SCAN single point with band energies, 9 runs (8 atoms, 9×9×9 k-mesh, spin-polarised): from 16 s (bands at 323 k-points) to 25 s (bands at 165 k-points) on 16 vCPUs (AMD EPYC), summing to 3.1 min.", "BoltzTraP2, band interpolation and Boltzmann transport, 5 runs (8 atoms): from 21 s (29 bands, 35 irreducible k-points) to 76 s (30 bands, 969 irreducible k-points) on 4 vCPUs (AMD EPYC), summing to 3.2 min.", "Together these used 66 vCPU-minutes."]}}